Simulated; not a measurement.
{"formula": "Na3P", "space_group": "P6_3cm", "property": "orbital make-up of the electronic states", "method": {"name": "r²SCAN, with Löwdin's projections of the states", "program": "our DFT code", "known_error": "In our tests on 61 crystals, our DFT code and VASP agreed within 0.05 eV on a centre and 1 point on a share nine times in ten, but another choice of orbitals often changes a share by 10 to 60% of itself, and typically moves a centre by 0.1 eV, or by 0.3 for an early metal's d and 0.7 for a metal's p."}, "notes": ["Our DFT code projects the states on free atoms' orbitals, made orthogonal by Löwdin's method, and our own script averages over energy, so counts and shares are approximate.", "A shell's centre is the mean energy of the middle 80% of its filled states, over all its element's atoms, and its marks are the means around their 10% and 90% points. Its count includes its share of the bonds, so a formally empty shell has one too.", "Energies are from the valence-band top, and states are counted down to −17 eV. A shell may have gaps between its marks, so its centre is a mean and needn't be a level. Weight in a distant band can pull a mark far out, and the centre too.", "The shares of the highest filled and the lowest empty state are means over any states that are degenerate with them. Those within 0.3 eV can differ, since a flatter band nearby can outweigh that state."], "caution": "Some of these results are doubtful; see the notes after them.", "structure": {"cell": {"a": 8.546, "c": 8.766}, "sites": [["Na", "2a", 0, 0, 0], ["Na", "4b", "1/3", "2/3", 0.0542], ["Na", "6c", 0.3056, 0, 0.2046], ["Na", "6c", 0.3579, 0, 0.8662], ["P", "6c", 0.3313, 0, 0.5354]], "relaxed_in": "r²SCAN", "starting_structure": "a guess, made by putting other elements into another crystal's structure, and relaxing or resizing it with learned potentials"}, "values": {"filled_shells": {"P 3p": {"electrons_per_atom": 4.8, "centre_eV": -0.81, "lower_mark_eV": -1.8, "upper_mark_eV": -0.2}}, "shares_within_0.3_eV_of_the_valence_band_top_percent": {"P 3p": 96, "the rest": 4}, "shares_within_0.3_eV_of_the_conduction_band_bottom_percent": {"P 3p": 12, "the rest": 88}, "shares_of_the_highest_filled_state_percent": {"P 3p": 97, "the rest": 3}, "shares_of_the_lowest_empty_state_percent": {"the rest": 100}}, "ground_state": {"method": "r²SCAN", "program": "our DFT code", "energy_above_hull_meV_per_atom": 0, "magnetic_order": "none"}, "notes_on_the_results": {"notes": ["The rest of the states lies in shells that aren't named, such as most elements' outer s, or in no orbital, as between the atoms. At the conduction-band bottom it is so large that the named shells are a poor description. Most metals' empty p shells aren't projected on, so their neighbours' counts and shares take in part of that weight.", "The remaining notes are on the crystal's structure and ground state.", "At its size, the gap in r²SCAN is typically 20 to 40% too narrow, by our tests, and can be under half the real one."]}, "run_times": {"this_property": ["Our DFT code, r²SCAN single point with density of states (24 atoms, 4×4×4 k-mesh, 448-point k-mesh for the density of states): 56 s on 16 vCPUs (Intel Xeon)."]}}